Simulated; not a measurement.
{"reaction": "Ti(N(CH3)2)4 + SiH3NHSiH3 → Ti(N(SiH3)2)(N(CH3)2)3 + HN(CH3)2", "site": "SiH3NHSiH3 stands for an imide bridge. The surface is silicon nitride.", "what": "Exchange. It breaks Ti–N and H–N, and makes Ti–N and H–N.", "about": "In area-selective deposition, unwanted growth often starts at a few sites or flaws of the surface that should stay bare. This is one first reaction at such a site, of a precursor, a fragment of one, an inhibitor, a co-reactant or a by-product. The second reactant is a small molecule that stands for one site of a surface, and its other groups only cap the bonds that would go on into the solid. It's free in the gas, so it lacks the solid's stiffness, crowding and neighbouring sites, and a cap that bends round and binds can set a value or a trend. Each molecule is taken as a monomer, though some dimerise, as many of Al's do. The entropies and rates are those of two free molecules, so they don't give a chance of sticking to a surface. The reaction was listed by rule, so the same pair may react faster in another way, and its molecules may never have been made. A complex may be held by a cap, and needn't be the lowest. Formulas show which atoms were joined at the start, and no multiple bonds.", "method": {"program": "PySCF 2.15.1, in Gaussian basis sets with density fitting. Elements beyond Kr have scalar-relativistic core potentials, and lighter ones no relativity.", "search": "The learned potential OrbMol-v2 searched each molecule's shapes, conformers and spins. It sought the path from random guesses with the bonds half made, and by drawing the free molecules together, and followed each saddle down on both sides. Isomers of one complex are taken to interconvert freely.", "structures": "The lowest few forms of each molecule and the lowest path's saddles were relaxed in ωB97X-D3(BJ), in def2-TZVP with def2-SVP on C and H. So were that path's intermediates, and the reactants' complex and the deepest one where the potential binds them by over 34 kJ/mol, in one whole spin. That functional also gave the harmonic vibrations (by finite differences), the dipoles, the Mayer bond orders and the Hirshfeld charges, whose free atoms are spherical, spin-restricted Hartree–Fock ones.", "energies": "Single points on those structures in def2-TZVPD, with no counterpoise correction. ωB97M-V is the main method, and each molecule has the spin that is lowest in it. Open shells are unrestricted, and so is a singlet saddle, pair's complex or molecule with a partly filled d shell, where ωB97X-D3(BJ) finds that lower. Those states were tested for stability only in that functional, from which the others start. The d⁰ molecules of Cr, Ru and Os were tested too, unless a doubt says otherwise, but are taken as open shells only where all four functionals prefer that by 8 kJ/mol or more, since exact exchange favours it. Other singlet molecules are restricted and untested. r²SCAN has no exact exchange, and usually puts barriers too low. Spin–orbit coupling is left out, but for the levels of free O, OH and halogen atoms, which are from separate first-order PBE0 runs in our DFT code.", "thermal_terms": "Ideal gases at 1 bar, of rigid rotors with unscaled harmonic vibrations, each in one conformer. The entropy of modes under about 100 cm⁻¹ is damped by Grimme's formula. All the methods share these terms.", "rates": "Transition-state theory from the free reactants over each saddle, with Eckart's tunnelling. That is in series with their meeting, as hard spheres 5 Å across, and with the products' parting, by detailed balance with such a meeting (or for a single product, with its falling apart at kT/h). They're forward rates, in the limit of high pressure, with any complex in a steady state. An error of 10 kJ/mol changes one eightfold at 300 °C. The shared entropies' error can be tenfold too, and isn't in the spread."}, "known_errors": ["Against measurements on small molecules, ωB97M-V missed three of our five marks. Its reaction enthalpies are off by 7 kJ/mol on average (8%) in 27 cases with no transition metal, which passed, and by 20 (24%) in 14 with one, which missed. Its 16 rates of abstraction are off threefold on average, which passed. Its 12 other rates are off twentyfold, and their changes between like cases by 106%, which missed. The worst are its only two of transition metals: Ti(NMe2)4 with NH3 is ten million times too slow, for no known reason, and Fe(CO)4 with H2, which changes spin, 20,000 times too fast. Its 20 activation energies are off by 7 kJ/mol (42%), which missed. In that order CCSD(T), which lacks that Ti case, is off by 6%, 16%, elevenfold, eightfold and 21%. Four more cases have no calculated rate. Nearly all the rates are of silanes and germanes, and none is of Mo, W, Ru, Rh or Ir, nor of an exchange between centres, a silylation, an addition to an oxo or a transfer of O.", "In 47 random cases with a rate, most of them small, a separate search from other random starts gave one over ten times higher in 1 (2%), by 300,000 times, and over ten times lower in 2.", "DFT refines only the potential's lowest saddle for a stage, unless that fails. ", "No site's model was checked against a measurement on a surface. So a small difference between two sites may be chance."], "molecules": {"Ti(N(CH3)2)4": {"spin": "singlet", "reacting_bonds": ["Ti–N 1.90 Å, order 0.96"], "dipole_D": 0.0, "symmetry_number": 2}, "SiH3NHSiH3": {"spin": "singlet", "reacting_bonds": ["H–N 1.01 Å, order 0.91"], "dipole_D": 0.92, "symmetry_number": 2}, "Ti(N(SiH3)2)(N(CH3)2)3": {"spin": "singlet", "reacting_bonds": ["Ti–N 1.93 Å, order 0.86"], "dipole_D": 2.82, "symmetry_number": 1}, "HN(CH3)2": {"spin": "singlet", "reacting_bonds": ["H–N 1.01 Å, order 0.98"], "dipole_D": 1.07, "symmetry_number": 1}}, "reaction_enthalpy_at_298_K_kJ_mol": {"ωB97M-V": -27.8, "PW6B95-D3(BJ)": -32.0, "PBE0-D3(BJ)": -29.3, "r²SCAN-D4": -24.9, "range": "7.1 kJ/mol, 25% of their mean size", "signs": "agree"}, "of_which_zero_point_kJ_mol": 6.8, "reaction_entropy_at_298_K_J_mol_K": -11.3, "ωB97M-V_reaction_free_energy_at_1_bar_kJ_mol": {"100 °C": -24.2, "200 °C": -23.8, "300 °C": -23.5, "400 °C": -23.3}, "paths": [{"whole_spin": "singlet", "tries": 296, "path": "The lowest found. A lower one may exist.", "stages": [{"no_saddle_in_DFT": "The potential has one between the reactants' complex and an intermediate. DFT converged no saddle from it.", "electronic_energy_of_the_potentials_saddle_over_the_free_reactants_kJ_mol": {"ωB97M-V": 20.3, "PW6B95-D3(BJ)": 15.8, "PBE0-D3(BJ)": 10.3, "r²SCAN-D4": 9.4, "range": "10.9 kJ/mol, 78% of their mean size", "signs": "agree"}}, {"imaginary_mode_cm-1": "76i", "enthalpy_over_the_free_reactants_at_298_K_kJ_mol": {"ωB97M-V": 31.5, "PW6B95-D3(BJ)": 28.1, "PBE0-D3(BJ)": 20.9, "r²SCAN-D4": 21.9, "range": "10.6 kJ/mol, 41% of their mean size", "signs": "agree"}, "of_which_zero_point_kJ_mol": 8.6, "entropy_at_298_K_J_mol_K": -210.6, "parting": ["Ti–N 2.11 Å, order 0.57", "H–N 1.51 Å, order 0.30"], "forming": ["Ti–N 3.25 Å, order 0.09", "H–N 1.12 Å, order 0.70"], "charge_on_the_first_reactants_atoms_e": 0.47, "structure_Å": "Ti 0.00 0.00 0.00; C 2.70 -0.80 1.10; H 3.49 -1.27 0.48; H 2.86 0.29 1.09; H 2.83 -1.16 2.14; N 1.38 -1.12 0.58; C 1.14 -2.55 0.51; H 0.17 -2.76 0.03; H 1.92 -3.06 -0.09; H 1.13 -3.01 1.52; C -1.17 0.55 -2.50; H -2.02 -0.01 -2.94; H -0.65 1.09 -3.32; H -1.58 1.29 -1.80; N -0.25 -0.35 -1.81; C 0.36 -1.33 -2.68; H -0.41 -1.99 -3.14; H 1.07 -1.95 -2.13; H 0.91 -0.84 -3.51; C 0.94 2.10 1.68; H 0.79 1.25 2.36; H 0.33 2.94 2.04; H 2.01 2.39 1.76; N 0.60 1.74 0.32; C 0.80 2.82 -0.63; H 0.17 3.68 -0.38; H 0.55 2.49 -1.65; H 1.86 3.15 -0.63; C -2.38 -1.88 0.57; H -2.46 -1.80 -0.52; H -1.86 -2.82 0.83; H -3.40 -1.93 0.99; N -1.65 -0.72 1.10; C -1.49 -0.80 2.55; H -2.46 -0.93 3.05; H -1.04 0.13 2.93; H -0.83 -1.64 2.82; Si -4.21 1.23 -0.80; H -4.11 2.04 -2.06; H -4.30 -0.19 -1.26; H -5.55 1.57 -0.22; N -2.91 1.43 0.26; H -2.28 0.18 0.84; Si -2.71 2.76 1.27; H -2.00 2.37 2.53; H -1.88 3.87 0.70; H -3.99 3.42 1.70"}], "lowest_complexes_found": [{"what": "the products' complex", "enthalpy_over_the_free_reactants_at_298_K_kJ_mol": {"ωB97M-V": -63.5, "PW6B95-D3(BJ)": -69.0, "PBE0-D3(BJ)": -59.6, "r²SCAN-D4": -56.5, "range": "12.5 kJ/mol, 20% of their mean size", "signs": "agree"}, "entropy_at_298_K_J_mol_K": -222.4, "parting": ["Ti–N 2.42 Å, order 0.31", "H–N 3.02 Å, order 0.00"], "forming": ["Ti–N 1.98 Å, order 0.82", "H–N 1.01 Å, order 0.93"], "charge_on_the_first_reactants_atoms_e": 0.23}, {"what": "the reactants' complex", "enthalpy_over_the_free_reactants_at_298_K_kJ_mol": {"ωB97M-V": -29.8, "PW6B95-D3(BJ)": -29.2, "PBE0-D3(BJ)": -33.0, "r²SCAN-D4": -29.1, "range": "3.9 kJ/mol, 13% of their mean size", "signs": "agree"}, "entropy_at_298_K_J_mol_K": -162.5, "parting": ["Ti–N 1.93 Å, order 0.81", "H–N 1.02 Å, order 0.85"], "forming": ["Ti–N 3.85 Å, order 0.00", "H–N 2.04 Å, order 0.05"], "charge_on_the_first_reactants_atoms_e": 0.09}]}], "rates": {"°C": [100, 200, 300, 400], "log10_rate_constant_cm3_per_molecule_and_s": {"ωB97M-V": [-21.7, -20.5, -19.7, -19.1], "PW6B95-D3(BJ)": [-21.3, -20.2, -19.4, -18.8], "PBE0-D3(BJ)": [-20.3, -19.4, -18.8, -18.3], "r²SCAN-D4": [-20.4, -19.5, -18.8, -18.4], "range": [1.4, 1.1, 0.9, 0.8]}, "ωB97M-V_log10_chance_per_collision": [-12.2, -11.1, -10.3, -9.7], "ωB97M-V_limited_at_300_°C_by": "a saddle", "ωB97M-V_tunnelling_factor_at_the_highest_saddle": [1.0, 1.0, 1.0, 1.0]}, "doubts": ["Some of these results are doubtful; see the notes after them."], "notes_on_the_results": {"doubts": ["A stage of the singlet path has no saddle in DFT, and its rate takes that stage to be no bottleneck."]}, "run_times": ["search over shapes, conformers and spins, with the learned potential OrbMol-v2, 2 runs (37 atoms): 112 to 212 s each on 16 vCPUs (AMD EPYC, Intel Xeon).", "ωB97X-D3(BJ) relaxations and vibrations, and single points in four functionals, in PySCF (37 atoms): 5,897 s on 16 vCPUs (Intel Xeon).", "search over shapes, conformers and spins, with the learned potential OrbMol-v2, 2 runs (10 atoms): 15 to 25 s each on 4 vCPUs (AMD EPYC).", "ωB97X-D3(BJ) relaxations and vibrations, and single points in four functionals, in PySCF, 2 runs (10 atoms): 95 to 154 s each on 4 vCPUs (AMD EPYC, Intel Xeon).", "ωB97X-D3(BJ) relaxations and vibrations, and single points in four functionals, in PySCF (37 atoms): 6,046 s on 32 vCPUs (Intel Xeon).", "search for a reaction's path, with the learned potential OrbMol-v2 (47 atoms): 6,097 s on 16 vCPUs (AMD EPYC).", "ωB97X-D3(BJ) saddle search and vibrations, and single points in four functionals, in PySCF, 2 runs (47 atoms): 9,447 to 42,179 s each on 32 vCPUs (AMD EPYC, Intel Xeon).", "ωB97X-D3(BJ) relaxation of a complex, its vibrations, and single points in four functionals, in PySCF, 2 runs (47 atoms): 14,432 to 15,086 s each on 32 vCPUs (AMD EPYC).", "search for a reaction's path, with the learned potential OrbMol-v2 (47 atoms): 3,796 s on 32 vCPUs (AMD EPYC)."]}